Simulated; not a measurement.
{"series": "Thermal ALD from Rh(hfac)(CO)2 and B2H6", "what_changes": "the film or its face", "about": "These values are gathered from the members' own records, and the series may have further members that aren't given here. A pair of members is compared in the methods that have both. The methods disagree on it if two put it in opposite orders, each by more than any stated margin, and it's otherwise too close to tell if one is within that margin. Signs are counted likewise. A percentage is null where the mean size is within the margin. Agreement between methods doesn't show that they're right.", "quantities": [{"quantity": "the lowest temperature at which one dose of the precursor by itself leaves a C atom a nm² in broken ligands, in K", "methods_and_checks": ["Our own mean-field simulations of thermal ALD on one face of the film, every 25 °C from 50 to 650 °C, with rate constants from plane-wave DFT: rev-vdW-DF2's structures and vibrations, and each functional's single points. Doses are 10 Pa of the precursor for 2 s and 100 Pa of each co-reactant for 10 s. optB88-vdW is close kin to rev-vdW-DF2, and RPBE has no dispersion, which can give a molecule a false barrier to landing. The model has only the film's own surface and buries free carbon only where a quantity says so, so it can miss the decomposition that ends a real window. It assumes that by-products never return, so that an uphill cycle can run, that a dose of Si or B limits itself, and that just one layer of a compound film can react in a cycle, and mixes freely. It also assumes that H and a co-reactant's own species don't crowd the precursor's, though in DFT's layers they do. Many windows rest on that, so a note gives rev-vdW-DF2's value with shared crowding where it differs. Each cycle has its own list of steps, whose choice can change a carbon-bearing precursor's growth hundreds of times, and decide whether there is any. A full layer can jam, since a step's products need their whole size in it, which can give a false lack of growth. Growth can be very sensitive to those sizes: making one residue 7% smaller cut one cycle's a hundredfold, and giving fragments that differ only in H their own sizes, in place of one, moved some onsets by over 200 K, in several functionals alike. Growth counts as the film's where it's near its composition, the precursor doesn't go on depositing with its residues, and no one foreign solid stays favoured, with over one atom a nm² of its foreign elements on the face, through all the doses (in unlimited growth, the precursor's) of the last cycle, or of most of the last ones where they swing. One usually is after some dose, so a real film may be impure. Growth doesn't count as self-limited where a longer dose of the precursor, or of a co-reactant with Al or Zn, was found to raise the deposit steeply, to several layers. All four functionals put every checked deposition from a halide, a carbonyl or RuO4 too far uphill, by about half of its enthalpy's mean size, so a lack of growth, or etching, may be false even where they agree. This model missed our pass mark against published processes (70% of each outcome right, and temperatures within 50 K, better than guessing their median and 75% in order). So did an earlier version, whose cases guided its changes. It ran at its own doses, on flat faces, and is fitted to no case, but wasn't built blind to any. Growth counted, self-limited or not, at any temperature that the paper tried, unless one foreign solid stayed favoured. The figures are rev-vdW-DF2's. Its new cases are too few for a pass. Of 6 processes that grew the metal, it grew it in 3, but all of those are just old cases with one more dose. In 6 that grew an oxide or a nitride, it grew no metal, but nothing else either. For 7 precursors, its temperatures of decomposition were a mean 219 K from the published ones (42% of the absolute temperature; +162 K with its sign), or 120 K (23%; +40 K) if their carbon can become graphite, against 85 K for guessing their median. Many of the published ones are only upper bounds, and one is disputed. On the old cases, which are no test of the changes, it grew the metal in 19 of the 24 that did (RPBE in 4, and rev-vdW-DF2 in 2 if every adsorbate crowds every other), and wrongly in 3 of the 11 that didn't. It was off by 78 K (16%; +58 K) in 18 lowest reported temperatures of growth, against 47 K for guessing, and by 267 K (50%; +255 K) in 8 of decomposition, or 126 K (24%; +37 K) with graphite, against 86 K. Temperatures outside 50 to 650 °C count as those ends, and without graphite 9 of the 15 precursors didn't decompose below 650 °C. Most of the processes that grew the metal burn the ligands of Ru, Rh or Ir, and none confirms the model's growth from a chloride, or of a silicide or an aluminide. The model also missed our pass mark on published processes for Co, Cu, Ni, Pt, W and four nitrides, with no silicide or aluminide among them. They were listed beforehand, but the model was then changed after runs on closely related cycles, and a few weren't calculated. In rev-vdW-DF2 it grew the metal in 13 of 15 that did (7 if every adsorbate crowds every other, and 4 in RPBE), though two of those were only a Cu precursor's own decomposition. The count stayed at 13 until more of nitrogen's steps were added, which made it 14, but that came after these results had been seen, so the gain is no test. It grew the metal in just 2 of 12 more that had been set aside as poorer tests. It grew a conducting nitride in 2 of 10 that did, and only from 450 °C. Of 28 that gave an oxide, another nitride or nothing, it wrongly grew the conductor in 11 (4 with that crowding), and nothing in 14. With O₂ or O₃ as the only co-reactant, all 12 processes of Co, Cu, Ni and W really gave oxides, but it gave the metal in 7. It was off by a mean 122 K (23% of the absolute temperature; +89 K with its sign) in 11 lowest reported temperatures of growth, most of all on the nitrides, against 79 K for guessing their median. In 11 temperatures of decomposition, many only bounds and none on Cu or Ni, it was off by 264 K (51%; +264 K), or 135 K (26%; +84 K) with graphite, against 66 K. Those figures count as 650 °C the 2 that didn't grow below that, and the 7 that didn't decompose (1 with graphite)."], "members": [{"member": "Rh(100)", "note": "Perhaps lower in rev-vdW-DF2, r²SCAN+rVV10, optB88-vdW and RPBE. The precursor's carbon has no sink in the model's main runs, so any that stays shuts the face, and limits the growth by assumption. A lack of deposition by the precursor alone, or a window's upper end, is therefore no sign that it's stable. In the other limit, if its carbon can also become graphite with no barrier, which may be too easy, the precursor alone still stops up to 650 °C in rev-vdW-DF2. Other residues, or fragments that don't reach bare C, can still shut the face, so that is no sign of stability either.", "rev-vdW-DF2": 323.0, "r²SCAN+rVV10": 323.0, "optB88-vdW": 323.0, "RPBE": 323.0}, {"member": "Rh(111)", "note": "Perhaps lower in rev-vdW-DF2 and optB88-vdW. The precursor's carbon has no sink in the model's main runs, so any that stays shuts the face, and limits the growth by assumption. A lack of deposition by the precursor alone, or a window's upper end, is therefore no sign that it's stable. In the other limit, if its carbon can also become graphite with no barrier, which may be too easy, the precursor alone still stops up to 650 °C in rev-vdW-DF2. Other residues, or fragments that don't reach bare C, can still shut the face, so that is no sign of stability either.", "rev-vdW-DF2": 323.0, "r²SCAN+rVV10": 348.0, "optB88-vdW": 323.0, "RPBE": 498.0}, {"member": "Rh(211)", "note": "Perhaps lower in rev-vdW-DF2, r²SCAN+rVV10, optB88-vdW and RPBE. In the model all sites are alike, and each fragment and top has the best place that was found, so on this face every site can act as the step's edge, and the terraces have no paths of their own. As the precursor lands, a ligand already lets go of much of its hold on the metal, so its binding includes that, and its first barriers aren't those of the whole molecule. Whether a search finds such a form is partly chance, and can make similar precursors' binding differ by over 2 eV. The precursor's carbon has no sink in the model's main runs, so any that stays shuts the face, and limits the growth by assumption. A lack of deposition by the precursor alone, or a window's upper end, is therefore no sign that it's stable. In the other limit, if its carbon can also become graphite with no barrier, which may be too easy, the precursor alone still stops up to 650 °C in rev-vdW-DF2. Other residues, or fragments that don't reach bare C, can still shut the face, so that is no sign of stability either.", "rev-vdW-DF2": 323.0, "r²SCAN+rVV10": 323.0, "optB88-vdW": 323.0, "RPBE": 323.0}], "agreement": {"margin": 25.0, "all methods but RPBE": {"on_each_member's_sign": {"agree": 3, "disagree": 0}, "on_each_pair's_order": {"agree": 0, "disagree": 0, "too_close_to_tell": 3}}, "all methods": {"on_each_member's_sign": {"agree": 3, "disagree": 0}, "on_each_pair's_order": {"agree": 0, "disagree": 0, "too_close_to_tell": 3}}, "r²SCAN+rVV10 against rev-vdW-DF2": {"on_each_member's_sign": {"agree": 3, "disagree": 0}, "on_each_pair's_order": {"agree": 0, "disagree": 0, "too_close_to_tell": 3}, "mean_difference": 8.33, "mean_absolute_difference_as_percent_of_the_mean_size": 2.6, "mean_absolute_difference_in_changes_between_members_as_percent_of_their_mean_size": null}, "optB88-vdW against rev-vdW-DF2": {"on_each_member's_sign": {"agree": 3, "disagree": 0}, "on_each_pair's_order": {"agree": 0, "disagree": 0, "too_close_to_tell": 3}, "mean_difference": 0.0, "mean_absolute_difference_as_percent_of_the_mean_size": 0.0, "mean_absolute_difference_in_changes_between_members_as_percent_of_their_mean_size": null}, "RPBE against rev-vdW-DF2": {"on_each_member's_sign": {"agree": 3, "disagree": 0}, "on_each_pair's_order": {"agree": 0, "disagree": 0, "too_close_to_tell": 3}, "mean_difference": 58.3, "mean_absolute_difference_as_percent_of_the_mean_size": 18.1, "mean_absolute_difference_in_changes_between_members_as_percent_of_their_mean_size": null}}}, {"quantity": "the width of the film's window of self-limited growth up to 400 °C, in K (25 for each temperature in it)", "methods_and_checks": ["Our own mean-field simulations of thermal ALD on one face of the film, every 25 °C from 50 to 650 °C, with rate constants from plane-wave DFT: rev-vdW-DF2's structures and vibrations, and each functional's single points. Doses are 10 Pa of the precursor for 2 s and 100 Pa of each co-reactant for 10 s. optB88-vdW is close kin to rev-vdW-DF2, and RPBE has no dispersion, which can give a molecule a false barrier to landing. The model has only the film's own surface and buries free carbon only where a quantity says so, so it can miss the decomposition that ends a real window. It assumes that by-products never return, so that an uphill cycle can run, that a dose of Si or B limits itself, and that just one layer of a compound film can react in a cycle, and mixes freely. It also assumes that H and a co-reactant's own species don't crowd the precursor's, though in DFT's layers they do. Many windows rest on that, so a note gives rev-vdW-DF2's value with shared crowding where it differs. Each cycle has its own list of steps, whose choice can change a carbon-bearing precursor's growth hundreds of times, and decide whether there is any. A full layer can jam, since a step's products need their whole size in it, which can give a false lack of growth. Growth can be very sensitive to those sizes: making one residue 7% smaller cut one cycle's a hundredfold, and giving fragments that differ only in H their own sizes, in place of one, moved some onsets by over 200 K, in several functionals alike. Growth counts as the film's where it's near its composition, the precursor doesn't go on depositing with its residues, and no one foreign solid stays favoured, with over one atom a nm² of its foreign elements on the face, through all the doses (in unlimited growth, the precursor's) of the last cycle, or of most of the last ones where they swing. One usually is after some dose, so a real film may be impure. Growth doesn't count as self-limited where a longer dose of the precursor, or of a co-reactant with Al or Zn, was found to raise the deposit steeply, to several layers. All four functionals put every checked deposition from a halide, a carbonyl or RuO4 too far uphill, by about half of its enthalpy's mean size, so a lack of growth, or etching, may be false even where they agree. This model missed our pass mark against published processes (70% of each outcome right, and temperatures within 50 K, better than guessing their median and 75% in order). So did an earlier version, whose cases guided its changes. It ran at its own doses, on flat faces, and is fitted to no case, but wasn't built blind to any. Growth counted, self-limited or not, at any temperature that the paper tried, unless one foreign solid stayed favoured. The figures are rev-vdW-DF2's. Its new cases are too few for a pass. Of 6 processes that grew the metal, it grew it in 3, but all of those are just old cases with one more dose. In 6 that grew an oxide or a nitride, it grew no metal, but nothing else either. For 7 precursors, its temperatures of decomposition were a mean 219 K from the published ones (42% of the absolute temperature; +162 K with its sign), or 120 K (23%; +40 K) if their carbon can become graphite, against 85 K for guessing their median. Many of the published ones are only upper bounds, and one is disputed. On the old cases, which are no test of the changes, it grew the metal in 19 of the 24 that did (RPBE in 4, and rev-vdW-DF2 in 2 if every adsorbate crowds every other), and wrongly in 3 of the 11 that didn't. It was off by 78 K (16%; +58 K) in 18 lowest reported temperatures of growth, against 47 K for guessing, and by 267 K (50%; +255 K) in 8 of decomposition, or 126 K (24%; +37 K) with graphite, against 86 K. Temperatures outside 50 to 650 °C count as those ends, and without graphite 9 of the 15 precursors didn't decompose below 650 °C. Most of the processes that grew the metal burn the ligands of Ru, Rh or Ir, and none confirms the model's growth from a chloride, or of a silicide or an aluminide. The model also missed our pass mark on published processes for Co, Cu, Ni, Pt, W and four nitrides, with no silicide or aluminide among them. They were listed beforehand, but the model was then changed after runs on closely related cycles, and a few weren't calculated. In rev-vdW-DF2 it grew the metal in 13 of 15 that did (7 if every adsorbate crowds every other, and 4 in RPBE), though two of those were only a Cu precursor's own decomposition. The count stayed at 13 until more of nitrogen's steps were added, which made it 14, but that came after these results had been seen, so the gain is no test. It grew the metal in just 2 of 12 more that had been set aside as poorer tests. It grew a conducting nitride in 2 of 10 that did, and only from 450 °C. Of 28 that gave an oxide, another nitride or nothing, it wrongly grew the conductor in 11 (4 with that crowding), and nothing in 14. With O₂ or O₃ as the only co-reactant, all 12 processes of Co, Cu, Ni and W really gave oxides, but it gave the metal in 7. It was off by a mean 122 K (23% of the absolute temperature; +89 K with its sign) in 11 lowest reported temperatures of growth, most of all on the nitrides, against 79 K for guessing their median. In 11 temperatures of decomposition, many only bounds and none on Cu or Ni, it was off by 264 K (51%; +264 K), or 135 K (26%; +84 K) with graphite, against 66 K. Those figures count as 650 °C the 2 that didn't grow below that, and the 7 that didn't decompose (1 with graphite)."], "members": [{"member": "Rh(100)", "note": "The precursor's carbon has no sink in the model's main runs, so any that stays shuts the face, and limits the growth by assumption. A lack of deposition by the precursor alone, or a window's upper end, is therefore no sign that it's stable. In the other limit, if its carbon can also become graphite with no barrier, which may be too easy, the precursor alone still stops up to 650 °C in rev-vdW-DF2. Other residues, or fragments that don't reach bare C, can still shut the face, so that is no sign of stability either. Near or below the simulated amounts of B*, DFT's layers rebuild the face or react, so their saturation is unsure, and a real face may go on reacting.", "rev-vdW-DF2": 0.0, "r²SCAN+rVV10": 0.0, "optB88-vdW": 0.0, "RPBE": 0.0}, {"member": "Rh(111)", "note": "The precursor's carbon has no sink in the model's main runs, so any that stays shuts the face, and limits the growth by assumption. A lack of deposition by the precursor alone, or a window's upper end, is therefore no sign that it's stable. In the other limit, if its carbon can also become graphite with no barrier, which may be too easy, the precursor alone still stops up to 650 °C in rev-vdW-DF2. Other residues, or fragments that don't reach bare C, can still shut the face, so that is no sign of stability either. Near or below the simulated amounts of B*, DFT's layers rebuild the face or react, so their saturation is unsure, and a real face may go on reacting.", "rev-vdW-DF2": 0.0, "r²SCAN+rVV10": 0.0, "optB88-vdW": 0.0, "RPBE": 0.0}, {"member": "Rh(211)", "note": "In the model all sites are alike, and each fragment and top has the best place that was found, so on this face every site can act as the step's edge, and the terraces have no paths of their own. As the precursor lands, a ligand already lets go of much of its hold on the metal, so its binding includes that, and its first barriers aren't those of the whole molecule. Whether a search finds such a form is partly chance, and can make similar precursors' binding differ by over 2 eV. The precursor's carbon has no sink in the model's main runs, so any that stays shuts the face, and limits the growth by assumption. A lack of deposition by the precursor alone, or a window's upper end, is therefore no sign that it's stable. In the other limit, if its carbon can also become graphite with no barrier, which may be too easy, the precursor alone still stops up to 650 °C in rev-vdW-DF2. Other residues, or fragments that don't reach bare C, can still shut the face, so that is no sign of stability either. Near or below the simulated amounts of B*, DFT's layers rebuild the face or react, so their saturation is unsure, and a real face may go on reacting.", "rev-vdW-DF2": 0.0, "r²SCAN+rVV10": 0.0, "optB88-vdW": 0.0, "RPBE": 0.0}], "agreement": {"margin": 25.0, "all methods but RPBE": {"on_each_member's_sign": {"agree": 0, "disagree": 0, "too_close_to_tell": 3}, "on_each_pair's_order": {"agree": 0, "disagree": 0, "too_close_to_tell": 3}}, "all methods": {"on_each_member's_sign": {"agree": 0, "disagree": 0, "too_close_to_tell": 3}, "on_each_pair's_order": {"agree": 0, "disagree": 0, "too_close_to_tell": 3}}, "r²SCAN+rVV10 against rev-vdW-DF2": {"on_each_member's_sign": {"agree": 0, "disagree": 0, "too_close_to_tell": 3}, "on_each_pair's_order": {"agree": 0, "disagree": 0, "too_close_to_tell": 3}, "mean_difference": 0.0, "mean_absolute_difference_as_percent_of_the_mean_size": null, "mean_absolute_difference_in_changes_between_members_as_percent_of_their_mean_size": null}, "optB88-vdW against rev-vdW-DF2": {"on_each_member's_sign": {"agree": 0, "disagree": 0, "too_close_to_tell": 3}, "on_each_pair's_order": {"agree": 0, "disagree": 0, "too_close_to_tell": 3}, "mean_difference": 0.0, "mean_absolute_difference_as_percent_of_the_mean_size": null, "mean_absolute_difference_in_changes_between_members_as_percent_of_their_mean_size": null}, "RPBE against rev-vdW-DF2": {"on_each_member's_sign": {"agree": 0, "disagree": 0, "too_close_to_tell": 3}, "on_each_pair's_order": {"agree": 0, "disagree": 0, "too_close_to_tell": 3}, "mean_difference": 0.0, "mean_absolute_difference_as_percent_of_the_mean_size": null, "mean_absolute_difference_in_changes_between_members_as_percent_of_their_mean_size": null}}}]}